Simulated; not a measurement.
{"formula": "AgInGa4Te8", "space_group": "C2", "property": "orbital make-up of the electronic states", "method": {"name": "r²SCAN+rVV10, with Löwdin's projections of the states", "program": "our DFT code", "known_error": "In our tests on 61 crystals, our DFT code and VASP agreed within 0.05 eV on a centre and 1 point on a share nine times in ten, but another choice of orbitals often changes a share by 10 to 60% of itself, and typically moves a centre by 0.1 eV, or by 0.3 for an early metal's d and 0.7 for a metal's p."}, "notes": ["Our DFT code projects the states on free atoms' orbitals, made orthogonal by Löwdin's method, and our own script averages over energy, so counts and shares are approximate.", "A shell's centre is the mean energy of the middle 80% of its filled states, over all its element's atoms, and its marks are the means around their 10% and 90% points. Its count includes its share of the bonds, so a formally empty shell has one too.", "Energies are from the valence-band top, and states are counted down to −12 eV, or −17 for In 5s, In 5p, Ga 4s, Ga 4p, Te 5s and Te 5p. A shell may have gaps between its marks, so its centre is a mean and needn't be a level. Weight in a distant band can pull a mark far out, and the centre too.", "The shares of the highest filled and the lowest empty state are means over any states that are degenerate with them. Those within 0.3 eV can differ, since a flatter band nearby can outweigh that state.", "The rest of the states lies in shells that aren't named, such as most elements' outer s, or in no orbital, as between the atoms. Most metals' empty p shells aren't projected on, so their neighbours' counts and shares take in part of that weight.", "These states are calculated without spin–orbit coupling, which would split In 5p and Te 5p.", "The remaining notes are on the crystal's structure and ground state.", "r²SCAN+rVV10 puts Cu's and Ag's filled d levels too high, so such a compound's gap is typically 0.6 to 1.1 eV too narrow, and can close.", "With spin–orbit coupling a gap in r²SCAN+rVV10 is usually too narrow, so it needn't be nearer the real one than the gap without."], "structure": {"cell": {"a": 8.652, "b": 11.828, "c": 8.65, "beta": 90.25}, "sites": [["Ag", "2a", 0, 0, 0], ["In", "2b", 0, 0.5052, 0.5], ["Ga", "2a", 0, 0.5145, 0], ["Ga", "2b", 0, 0.99, 0.5], ["Ga", "4c", 0.2379, 0.7528, 0.2463], ["Te", "4c", 0.0079, 0.366, 0.2352], ["Te", "4c", 0.0204, 0.8635, 0.7429], ["Te", "4c", 0.2319, 0.1395, 0.4861], ["Te", "4c", 0.2452, 0.6398, 0.9879]], "relaxed_in": "r²SCAN+rVV10", "starting_structure": "a guess, made by putting other elements into another crystal's structure, and relaxing or resizing it with learned potentials"}, "values": {"filled_shells": {"Ag 4d": {"electrons_per_atom": 9.9, "centre_eV": -3.74, "lower_mark_eV": -4.3, "upper_mark_eV": -2.0}, "In 5s": {"electrons_per_atom": 1.1, "centre_eV": -6.35, "lower_mark_eV": -11.4, "upper_mark_eV": -4.0}, "In 5p": {"electrons_per_atom": 1.7, "centre_eV": null, "lower_mark_eV": null, "upper_mark_eV": -1.9}, "Ga 4s": {"electrons_per_atom": 1.2, "centre_eV": -7.15, "lower_mark_eV": -12.0, "upper_mark_eV": -4.2}, "Ga 4p": {"electrons_per_atom": 1.9, "centre_eV": null, "lower_mark_eV": null, "upper_mark_eV": -1.6}, "Te 5s": {"electrons_per_atom": 1.7, "centre_eV": -11.14, "lower_mark_eV": -12.2, "upper_mark_eV": -6.5}, "Te 5p": {"electrons_per_atom": 4.3, "centre_eV": -2.65, "lower_mark_eV": -5.6, "upper_mark_eV": -0.7}}, "shares_within_0.3_eV_of_the_valence_band_top_percent": {"Te 5p": 84, "Ag 4d": 8, "Ga 4p": 3, "Te 5s": 1, "Ga 4s": 1, "the rest": 3}, "shares_within_0.3_eV_of_the_conduction_band_bottom_percent": {"Te 5p": 41, "In 5s": 27, "Ga 4s": 12, "Te 5s": 7, "Ga 4p": 5, "In 5p": 2, "the rest": 6}, "shares_of_the_highest_filled_state_percent": {"Te 5p": 85, "Ag 4d": 8, "Te 5s": 1, "Ga 4p": 1, "Ga 4s": 1, "the rest": 3}, "shares_of_the_lowest_empty_state_percent": {"Te 5p": 35, "In 5s": 28, "Ga 4s": 14, "Te 5s": 12, "Ga 4p": 5, "In 5p": 1, "the rest": 4}}, "ground_state": {"method": "r²SCAN+rVV10", "program": "our DFT code", "energy_above_hull_meV_per_atom": 0, "magnetic_order": "none"}, "notes_on_the_results": {"notes": ["Part of In 5p lies far down, among the s bands, which pull its lower mark down to −11.7 eV, and can pull its centre too, which comes out at −4.74 eV, so neither is given as a value.", "Part of Ga 4p lies far down, among the s bands, which pull its lower mark down to −11.4 eV, and can pull its centre too, which comes out at −4.79 eV, so neither is given as a value."]}, "run_times": {"this_property": ["Our DFT code, r²SCAN+rVV10 single point with density of states (14 atoms, 100 k-points, 448-point k-mesh for the density of states): 81 s on 16 vCPUs (AMD EPYC)."]}}